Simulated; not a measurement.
{"formula": "Rb3GdSb2O6", "space_group": "P-3m1", "property": "Bader charges", "method": {"name": "r²SCAN, with Bader's analysis of the density", "program": "our DFT code", "known_error": "In our tests on over 100 crystals, our DFT code's and VASP's mean charges of an element differed by 0.01 e in the median, and by about 0.3 e at most, in perchlorates, where our DFT code's match a calculation with all the electrons."}, "notes": ["A Bader charge is not an oxidation state: in a salt it's usually smaller, and in an alloy it also counts how the atoms share the space.", "Our own script averages the atoms' charges, and gives any maximum of the density on a bond between two like atoms of a non-metal or metalloid to those atoms.", "The values leave out spin–orbit coupling.", "The remaining notes are on the crystal's structure and ground state.", "The gap in r²SCAN is typically 20 to 30% too narrow, by our tests.", "r²SCAN can choose the wrong magnetic order, or give one to a crystal that really has none."], "caution": "The crystal's structure or ground state is in some doubt; see the notes after the results.", "structure": {"cell": {"a": 6.168, "c": 7.47}, "sites": [["Rb", "1a", 0, 0, 0], ["Rb", "2d", "1/3", "2/3", 0.3442], ["Gd", "1b", 0, 0, 0.5], ["Sb", "2d", "1/3", "2/3", 0.8067], ["O", "6i", 0.1741, 0.8259, 0.6828]], "relaxed_in": "r²SCAN", "starting_structure": "a guess, made by putting other elements into another crystal's structure, and relaxing or resizing it with learned potentials"}, "values": {"mean_charges_e": {"Rb": 0.83, "Gd": 2.21, "Sb": 1.71, "O": -1.35}, "mean_basin_volumes_Å3": {"Rb": 25.3, "Gd": 14.6, "Sb": 27.6, "O": 16.7}}, "ground_state": {"method": "r²SCAN", "program": "our DFT code", "energy_above_hull_meV_per_atom": 0, "magnetic_order": "ferromagnetic", "kind_of_order_is_decided_in_this_method": false}, "notes_on_the_results": {"notes": ["The remaining notes are on the crystal's structure and ground state.", "The magnetic order is undecided, since the lowest states are too close to rank with confidence.", "The gap depends on the order: in r²SCAN and on the same k-points, another state, with opposed spins and no net moment, has a gap that is 0.10 eV wider."]}, "run_times": {"this_property": ["Our DFT code, r²SCAN single point with Bader charges (12 atoms, 144 k-points, spin-polarised): 58 s on 4 vCPUs (AMD EPYC)."]}}